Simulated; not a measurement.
{"series": "Paramagnetic pairs with a vacancy of O in bixbyite Y₂O₃, at the charge -1", "what_changes": "its partner (a small v is a vacancy)", "about": "These values are gathered from the members' own records, and the series may have further members that aren't given here. A pair of members is compared in the methods that have both. The methods disagree on it if two put it in opposite orders, each by more than any stated margin, and it's otherwise too close to tell if one is within that margin. Signs are counted likewise. A percentage is null where the mean size is within the margin. Agreement between methods doesn't show that they're right.", "quantities": [{"quantity": "the principal hyperfine coupling of ¹⁷O, for the shell and along the axis where it's largest in HSE06, in MHz", "methods_and_checks": ["These are calculated by DFT in VASP, in HSE06, a dielectric-dependent PBE0, r²SCAN and PBEsol, all at HSE06's static structure, with no spin–orbit coupling. Even in the hybrids, a small isotropic part can be off by tens of per cent or more for that reason, as each record's tests on radicals show. Each cell has one k-point. For the same spin density a coupling goes as 1/S. Against measured couplings, HSE06's median error in size was 7% for nuclei other than transition-metal guests' own, which passed our check, and 39% for those, which missed it: d³ and d⁵ ions were too small, and the d⁷ and d⁸ ions of Co, Ni and Cu too large."], "members": [{"member": "Al_Y, S = 1/2", "note": "on site 2 of Y's 2 kinds (6 O at a mean 2.28 Å in the crystal)", "HSE06": -22.2, "DD-PBE0": -22.9, "r²SCAN": -24.0, "PBEsol": -16.8}, {"member": "v_O, S = 1/2", "HSE06": -11.9, "DD-PBE0": -12.3, "r²SCAN": -14.0, "PBEsol": -9.55}], "agreement": {"margin": 1.0, "all methods": {"on_each_member's_sign": {"agree": 2, "disagree": 0}, "on_each_pair's_order": {"agree": 1, "disagree": 0}}, "DD-PBE0 against HSE06": {"on_each_member's_sign": {"agree": 2, "disagree": 0}, "on_each_pair's_order": {"agree": 1, "disagree": 0}, "mean_difference": -0.55, "mean_absolute_difference_as_percent_of_the_mean_size": 3.2, "mean_absolute_difference_in_changes_between_members_as_percent_of_their_mean_size": 2.9}, "r²SCAN against HSE06": {"on_each_member's_sign": {"agree": 2, "disagree": 0}, "on_each_pair's_order": {"agree": 1, "disagree": 0}, "mean_difference": -1.95, "mean_absolute_difference_as_percent_of_the_mean_size": 11.4, "mean_absolute_difference_in_changes_between_members_as_percent_of_their_mean_size": 2.9}, "PBEsol against HSE06": {"on_each_member's_sign": {"agree": 2, "disagree": 0}, "on_each_pair's_order": {"agree": 1, "disagree": 0}, "mean_difference": 3.87, "mean_absolute_difference_as_percent_of_the_mean_size": 22.7, "mean_absolute_difference_in_changes_between_members_as_percent_of_their_mean_size": 29.6}}}, {"quantity": "the principal hyperfine coupling of ⁸⁹Y, for the shell and along the axis where it's largest in HSE06, in MHz", "methods_and_checks": ["These are calculated by DFT in VASP, in HSE06, a dielectric-dependent PBE0, r²SCAN and PBEsol, all at HSE06's static structure, with no spin–orbit coupling. Even in the hybrids, a small isotropic part can be off by tens of per cent or more for that reason, as each record's tests on radicals show. Each cell has one k-point. For the same spin density a coupling goes as 1/S. Against measured couplings, HSE06's median error in size was 7% for nuclei other than transition-metal guests' own, which passed our check, and 39% for those, which missed it: d³ and d⁵ ions were too small, and the d⁷ and d⁸ ions of Co, Ni and Cu too large."], "members": [{"member": "Al_Y, S = 1/2", "note": "on site 2 of Y's 2 kinds (6 O at a mean 2.28 Å in the crystal)", "HSE06": -87.2, "DD-PBE0": -88.0, "r²SCAN": -90.3, "PBEsol": -80.8}, {"member": "v_O, S = 1/2", "HSE06": -43.2, "DD-PBE0": -43.5, "r²SCAN": -43.5, "PBEsol": -42.4}], "agreement": {"margin": 1.0, "all methods": {"on_each_member's_sign": {"agree": 2, "disagree": 0}, "on_each_pair's_order": {"agree": 1, "disagree": 0}}, "DD-PBE0 against HSE06": {"on_each_member's_sign": {"agree": 2, "disagree": 0}, "on_each_pair's_order": {"agree": 1, "disagree": 0}, "mean_difference": -0.55, "mean_absolute_difference_as_percent_of_the_mean_size": 0.8, "mean_absolute_difference_in_changes_between_members_as_percent_of_their_mean_size": 1.1}, "r²SCAN against HSE06": {"on_each_member's_sign": {"agree": 2, "disagree": 0}, "on_each_pair's_order": {"agree": 1, "disagree": 0}, "mean_difference": -1.7, "mean_absolute_difference_as_percent_of_the_mean_size": 2.6, "mean_absolute_difference_in_changes_between_members_as_percent_of_their_mean_size": 6.4}, "PBEsol against HSE06": {"on_each_member's_sign": {"agree": 2, "disagree": 0}, "on_each_pair's_order": {"agree": 1, "disagree": 0}, "mean_difference": 3.6, "mean_absolute_difference_as_percent_of_the_mean_size": 5.5, "mean_absolute_difference_in_changes_between_members_as_percent_of_their_mean_size": 12.7}}}]}